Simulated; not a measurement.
{"reaction": "Ga(CH3)3 + SiH2I2 → Ga(CH3)2I + SiH2ICH3", "what": "Exchange of ligands in the gas: CH3 on Ga changes places with I on the Si of SiH2I2.", "about": "One reaction of two uncharged molecules in the gas. The first is a precursor for atomic layer or chemical vapour deposition, a fragment of one or the product of its earlier exchanges, and the other a co-reactant, etchant, by-product or radical that it may meet. Such reactions run where doses overlap, and are only analogues of those on a surface. The reaction was listed by rule, so the same pair may react faster in another way, and its molecules may never have been made. Each is taken as a monomer, though some, such as BH3 and many of Al's, dimerise. Formulas show which atoms are joined, and no multiple bonds.", "method": {"program": "PySCF 2.15.1, in Gaussian basis sets with density fitting. Elements beyond Kr have scalar-relativistic core potentials, and lighter ones no relativity.", "search": "The learned potential OrbMol-v2 searched each molecule's shapes, conformers and spins. It sought the path from random guesses with the bonds half made, and by drawing the free molecules together, and followed each saddle down on both sides. Isomers of one complex are taken to interconvert freely.", "structures": "The lowest few forms of each molecule and the lowest path's saddles were relaxed in ωB97X-D3(BJ), in def2-TZVP with def2-SVP on C and H. So were that path's intermediates, and the reactants' complex and the deepest one where the potential binds them by over 34 kJ/mol, in one whole spin. That functional also gave the harmonic vibrations (by finite differences), the dipoles, the Mayer bond orders and the Hirshfeld charges, whose free atoms are spherical, spin-restricted Hartree–Fock ones.", "energies": "Single points on those structures in def2-TZVPD, with no counterpoise correction. ωB97M-V is the main method, and each molecule has the spin that is lowest in it. Open shells are unrestricted, and so is a singlet saddle, pair's complex or molecule with a partly filled d shell, where ωB97X-D3(BJ) finds that lower. Those states were tested for stability only in that functional, from which the others start. The d⁰ molecules of Cr, Ru and Os were tested too, unless a doubt says otherwise, but are taken as open shells only where all four functionals prefer that by 8 kJ/mol or more, since exact exchange favours it. Other singlet molecules are restricted and untested. r²SCAN has no exact exchange, and usually puts barriers too low. Spin–orbit coupling is left out, but for the levels of free O, OH and halogen atoms, which are from separate first-order PBE0 runs in our DFT code.", "CCSD(T)": "On restricted Hartree–Fock orbitals with a frozen core, in def2-TZVPP, plus MP2's change on going to def2-QZVPP. It isn't extrapolated to a complete basis. Transition metals' outer s and p shells, and the d shells of Ga to Br and In to I, are correlated in these valence bases with no counterpoise correction, which overbinds their saddles and complexes (by up to 26 kJ/mol, or 39%, in a few tests in MP2).", "thermal_terms": "Ideal gases at 1 bar, of rigid rotors with unscaled harmonic vibrations, each in one conformer. The entropy of modes under about 100 cm⁻¹ is damped by Grimme's formula. All the methods share these terms.", "rates": "Transition-state theory from the free reactants over each saddle, with Eckart's tunnelling. That is in series with their meeting, as hard spheres 5 Å across, and with the products' parting, by detailed balance with such a meeting (or for a single product, with its falling apart at kT/h). They're forward rates, in the limit of high pressure, with any complex in a steady state. An error of 10 kJ/mol changes one eightfold at 300 °C. The shared entropies' error can be tenfold too, and isn't in the spread."}, "known_errors": ["Against measurements on small molecules, ωB97M-V missed three of our five marks. Its reaction enthalpies are off by 7 kJ/mol on average (8%) in 27 cases with no transition metal, which passed, and by 20 (24%) in 14 with one, which missed. Its 16 rates of abstraction are off threefold on average, which passed. Its 12 other rates are off twentyfold, and their changes between like cases by 106%, which missed. The worst are its only two of transition metals: Ti(NMe2)4 with NH3 is ten million times too slow, for no known reason, and Fe(CO)4 with H2, which changes spin, 20,000 times too fast. Its 20 activation energies are off by 7 kJ/mol (42%), which missed. In that order CCSD(T), which lacks that Ti case, is off by 6%, 16%, elevenfold, eightfold and 21%. Four more cases have no calculated rate. Nearly all the rates are of silanes and germanes, and none is of Mo, W, Ru, Rh or Ir, nor of an exchange between centres, a silylation, an addition to an oxo or a transfer of O.", "In 47 random cases with a rate, most of them small, a separate search from other random starts gave one over ten times higher in 1 (2%), by 300,000 times, and over ten times lower in 2.", "DFT refines only the potential's lowest saddle for a stage, unless that fails. "], "molecules": {"Ga(CH3)3": {"spin": "singlet", "reacting_bonds": ["Ga–C 1.97 Å, order 1.03"], "charges_e": ["Ga +0.52"], "dipole_D": 0.0, "symmetry_number": 6}, "SiH2I2": {"spin": "singlet", "reacting_bonds": ["Si–I 2.41 Å, order 1.18"], "charges_e": ["Si +0.24"], "dipole_D": 0.84, "symmetry_number": 2}, "Ga(CH3)2I": {"spin": "singlet", "reacting_bonds": ["Ga–I 2.49 Å, order 1.03"], "charges_e": ["Ga +0.47"], "dipole_D": 2.83, "symmetry_number": 2}, "SiH2ICH3": {"spin": "singlet", "reacting_bonds": ["Si–C 1.86 Å, order 1.13"], "charges_e": ["Si +0.30"], "dipole_D": 1.96, "symmetry_number": 1}}, "reaction_enthalpy_at_298_K_kJ_mol": {"ωB97M-V": -88.8, "PW6B95-D3(BJ)": -88.3, "PBE0-D3(BJ)": -88.6, "r²SCAN-D4": -90.2, "CCSD(T)": -86.4, "range": "3.8 kJ/mol, 4% of their mean size", "signs": "agree"}, "of_which_zero_point_kJ_mol": 4.6, "reaction_entropy_at_298_K_J_mol_K": 4.2, "ωB97M-V_reaction_free_energy_at_1_bar_kJ_mol": {"100 °C": -90.7, "200 °C": -91.7, "300 °C": -92.7, "400 °C": -93.7}, "paths": [{"whole_spin": "singlet", "tries": 152, "path": "The lowest found. A lower one may exist.", "stages": [{"imaginary_mode_cm-1": "122i", "enthalpy_over_the_free_reactants_at_298_K_kJ_mol": {"ωB97M-V": 87.2, "PW6B95-D3(BJ)": 78.4, "PBE0-D3(BJ)": 75.3, "r²SCAN-D4": 79.6, "CCSD(T)": 87.6, "range": "12.3 kJ/mol, 15% of their mean size", "signs": "agree"}, "of_which_zero_point_kJ_mol": 7.3, "entropy_at_298_K_J_mol_K": -182.7, "parting": ["Ga–C 2.37 Å, order 0.29", "Si–I 2.59 Å, order 0.78"], "forming": ["Ga–I 2.61 Å, order 0.60", "Si–C 2.03 Å, order 0.86"], "charge_on_the_first_reactants_atoms_e": 0.16, "structure_Å": "Ga 0.00 0.00 0.00; C 1.15 -1.57 -0.16; H 1.94 -1.57 0.61; H 1.62 -1.61 -1.15; H 0.54 -2.48 -0.02; C -1.46 0.74 -1.06; H -2.34 0.08 -0.98; H -1.74 1.74 -0.70; H -1.18 0.81 -2.12; C 1.41 1.91 0.10; H 2.37 2.43 -0.03; H 0.62 2.67 0.04; H 1.40 1.32 -0.85; I -0.43 0.44 2.54; Si 1.92 1.37 1.99; H 2.06 2.80 2.33; H 2.98 0.46 1.50; I 2.60 0.73 4.45"}], "lowest_complexes_found": [{"what": "the products' complex", "enthalpy_over_the_free_reactants_at_298_K_kJ_mol": {"ωB97M-V": -120.3, "PW6B95-D3(BJ)": -121.0, "PBE0-D3(BJ)": -122.7, "r²SCAN-D4": -118.4, "range": "4.3 kJ/mol, 4% of their mean size", "signs": "agree"}, "entropy_at_298_K_J_mol_K": -163.0, "parting": ["Ga–C 4.20 Å, order 0.00", "Si–I 3.92 Å, order 0.03"], "forming": ["Ga–I 2.53 Å, order 0.91", "Si–C 1.85 Å, order 1.15"], "other_bonds_between_the_two": ["Ga–I 2.89 Å, order 0.30"], "charge_on_the_first_reactants_atoms_e": 0.0}]}], "rates": {"°C": [100, 200, 300, 400], "log10_rate_constant_cm3_per_molecule_and_s": {"ωB97M-V": [-28.1, -25.3, -23.5, -22.1], "PW6B95-D3(BJ)": [-26.9, -24.4, -22.7, -21.5], "PBE0-D3(BJ)": [-26.5, -24.0, -22.4, -21.2], "r²SCAN-D4": [-27.1, -24.5, -22.8, -21.6], "CCSD(T)": [-28.2, -25.4, -23.5, -22.2], "range": [1.7, 1.4, 1.1, 1.0]}, "ωB97M-V_log10_chance_per_collision": [-18.5, -15.8, -14.0, -12.7], "ωB97M-V_limited_at_300_°C_by": "a saddle", "ωB97M-V_tunnelling_factor_at_the_highest_saddle": [1.0, 1.0, 1.0, 1.0]}, "run_times": ["search over shapes, conformers and spins, with the learned potential OrbMol-v2, 4 runs (5 to 13 atoms): 13 to 19 s each on 4 vCPUs (AMD EPYC, Intel Xeon).", "ωB97X-D3(BJ) relaxations and vibrations, and single points in four functionals, in PySCF, 3 runs (5 to 13 atoms): 118 to 341 s each on 4 vCPUs (AMD EPYC, Intel Xeon).", "ωB97X-D3(BJ) relaxations and vibrations, and single points in four functionals, in PySCF (10 atoms): 193 s on 8 vCPUs (AMD EPYC).", "search for a reaction's path, with the learned potential OrbMol-v2, 2 runs (18 atoms): 429 to 742 s each on 16 vCPUs (AMD EPYC).", "ωB97X-D3(BJ) saddle search and vibrations, and single points in four functionals, in PySCF (18 atoms): 1,367 s on 8 vCPUs (AMD EPYC).", "ωB97X-D3(BJ) relaxation of a complex, its vibrations, and single points in four functionals, in PySCF (18 atoms): 2,459 s on 8 vCPUs (Intel Xeon).", "CCSD(T) in a triple-zeta basis, and MP2 in that and a quadruple-zeta one, in PySCF (18 atoms): 5,861 s on 32 vCPUs (AMD EPYC).", "CCSD(T) in a triple-zeta basis, and MP2 in that and a quadruple-zeta one, in PySCF, 3 runs (5 to 13 atoms): 122 to 567 s each on 8 vCPUs (AMD EPYC, Intel Xeon).", "CCSD(T) in a triple-zeta basis, and MP2 in that and a quadruple-zeta one, in PySCF (10 atoms): 614 s on 16 vCPUs (AMD EPYC)."]}